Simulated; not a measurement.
{"formula": "Sr2TaN3", "space_group": "Cmc2_1", "property": "band gap", "method": {"name": "HSE06, without phonons or spin–orbit coupling, but for the values that name the coupling", "program": "dft", "known_error": "In our tests on 150 semiconductors to which it gave 1 to 4 eV, HSE06 missed the measured gap by 0.3 eV on average, and was up to about 1 eV too narrow in ionic ones."}, "notes": ["The change that spin–orbit coupling makes to the gap is from HSE06 made self-consistent with it.", "Coordinates of k are in the reciprocal axes of the conventional cell."], "values": {"band_gap_eV": 3.28, "gap_type": "indirect", "valence_top_at": "zone-boundary point k = (1, 0, 0)", "conduction_bottom_at": "Γ", "least_direct_gap_eV": 3.48, "least_direct_gap_at": "Γ", "band_gap_with_spin_orbit_eV": 3.28, "least_direct_gap_with_spin_orbit_eV": 3.47}, "structure": {"cell": {"a": 11.783, "b": 6.869, "c": 5.579}, "sites": [["Sr", "8b", 0.1612, 0.1703, 0], ["Ta", "4a", 0, 0.345, 0.4732], ["N", "4a", 0, 0.3933, 0.1271], ["N", "8b", 0.1366, 0.198, 0.5318]], "relaxed_in": "r²SCAN", "starting_structure": "a guess, made by putting other elements into another crystal's structure, and relaxing or resizing it with learned potentials"}, "ground_state": {"method": "r²SCAN", "program": "dft", "energy_above_hull_meV_per_atom": 0, "band_gap_eV": 2.66, "band_gap_with_spin_orbit_eV": 2.66, "magnetic_order": "none"}, "run_times": {"this_property": ["HSE06 single point (12 atoms, 48 k-points): 18 s on 16 vCPUs (AMD EPYC).", "HSE06 single point with band energies (12 atoms, 3×3×3 k-mesh, bands at 1 k-point): 11 s on 16 vCPUs (AMD EPYC).", "HSE06+SOC single point with band energies (12 atoms, 3×3×3 k-mesh, bands at 1 k-point): 2.1 min on 16 vCPUs (AMD EPYC).", "Together these used 42 vCPU-minutes."]}}